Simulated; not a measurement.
{"material": "Pm-3m NbRh₃(100) on F-43m CdS(100)", "family": "metals on semiconductors and insulators", "design": {"substrate": "CdS F-43m", "film": "NbRh3", "fit": 1}, "method": "One abrupt interface between two stoichiometric slabs in vacuum, at 0 K, with the film strained to the substrate. Each crystal was relaxed beforehand in r²SCAN+rVV10 in VASP. The learned potential PET-MAD ranked its faces and endings, and with D3 chose the arrangement, and but for a ferromagnet set the film's thinning and inner displacements and each slab's far face, which DFT holds as they are. r²SCAN+rVV10 in our DFT code (PAW, 480 eV, dipole correction) relaxed up to 6 Å on each side of the interface, and the same atoms of each slab alone, for up to three pairs of endings. The values are those of the pair with the highest work of separation less what its two cuts cost in the potential. Band edges are those of the unstrained bulk crystals in HSE06, plus any spin–orbit shift from r²SCAN in VASP, lined up by the atoms' potentials in each slab's middle, and followed to the interface along any field there.", "check_against_measurements": {"summary": "The barriers were compared with published measurements on 249 pairs, whatever face was measured and with a pair's two barriers related by its measured gap, and were 0.45 eV off for electrons and 0.53 for holes (root mean square), with the largest misses on wide gaps. Their differences between two substrates under one metal beat predicting none, though for electrons only narrowly without the gaps of over 5 eV, but those between two metals on one substrate didn't: they were 0.44 eV off against 0.38, though 70% of those measured at 0.2 eV or more had the right sign. The works were compared with those of 62 pairs, mostly from liquid drops on ceramics or glass and then raised by 28% (the median by which the solid metals' calculated surface energies exceed their liquids' measured surface tensions), and were 0.76 J/m² too high on average, most of all on nitrides, SiC and diamond, and their differences were worse than predicting none (1.04 against 0.54 J/m²). The dipole is unchecked. Where two metals' barriers were calculated to differ by 0.65 eV or more, the measured difference was typically a third of that, so a ranking of metals is the calculation's, and may not hold in real contacts. The 25 electron barriers that were calculated at 0.6 eV or less, with 1.5 eV or more for holes, were 0.5 eV too low on average. About a fifth of the library was added after this comparison: most of its magnets, ordered alloys and semimetals, every crystal of over 24 atoms, and those with Pr, Nd or a noble gas. Eleven electron barriers with those metals, seven of them Cr's, were then 0.77 eV off, or 0.43 without Cr on BN, which was 2.2 eV too low. Three more were stopped unfinished.", "properties": {"electron barrier": {"bar": "missed, with an error in a change of substrate of 0.63 eV, against a bar of 0.40 and 1.31 for predicting no change", "least_change_taken_as_resolved": "0.65 eV"}, "hole barrier": {"bar": "missed, with an error in a change of substrate of 0.80 eV, against a bar of 0.40 and 1.71 for predicting no change", "least_change_taken_as_resolved": "0.8 eV"}}, "failed": {"a barrier's change between two metals on one substrate": "an error of 0.44 eV, against a bar of 0.40 and 0.38 for predicting no change", "work of separation": "an error in a change of 1.04 J/m², against a bar of 0.45 and 0.54 for predicting no change"}}, "known_limit": "Against measurements of liquid metals on crystals with a gap, this method's works of separation did worse than predicting no change. They are those of ideal, clean faces, and can be many times the measured ones, above all on diamond, SiC and nitrides. Where a line on other endings gives only their values, their warnings weren't printed. Such an ending may have a field, charge in its bands, next to no gap or rearranged atoms, as about half of those in a test of junctions did. Our DFT code often warns that a k-mesh, which is shifted off Γ, lacks the crystal's symmetry. For 107 bulk crystals with that warning, the HSE06 gaps were within 0.1 eV of VASP's. Its effect on the slabs is untested.", "warnings": ["CdS's bare levels, and so the dipole, are those of its partly filled plane, and may be far from a real surface's.", "Nothing tests whether the two crystals would react, or whether this interface could be grown. Other faces, endings or oxygen contents can give very different values."], "substrate": {"formula": "CdS", "space_group": "F-43m", "lattice_lengths_A": [5.862, 5.862, 5.862], "face": "(100)", "cells_in_the_ending": 2, "outer_planes_before_relaxing": "S, Cd₂ at 1.5 Å, S₂ at 2.9 Å", "hse06_gap_eV": 2.11, "spin_orbit_coupling_included": true, "bare_ionisation_energy_eV": 7.06, "bare_electron_affinity_eV": 4.95}, "film": {"formula": "NbRh3", "space_group": "Pm-3m", "lattice_lengths_A": [3.86, 3.86, 3.86], "face": "(100)", "cells_in_the_ending": 1, "outer_planes_before_relaxing": "NbRh, Rh₂ at 1.9 Å", "bare_work_function_eV": 4.95}, "fit": "5 cells of NbRh₃(100) on 4 of CdS(100), with [02-1] along [01-1], in 68.7 Å² and 124 atoms; the film is strained by −3.9% and −3.9% in the plane and +3.8% along its normal", "values": {"electron_barrier_eV": 0.7, "hole_barrier_eV": 1.41, "work_of_separation_J_per_m2": 2.68, "shortest_distance_across_A": 2.44, "interface_dipole_eV": -0.7}, "standard_errors": {}, "definitions": {"electron_barrier_eV": "The substrate's conduction edge less the Fermi level.", "hole_barrier_eV": "The Fermi level less the substrate's valence edge.", "work_of_separation_J_per_m2": "The energy to part the interface into two relaxed slabs, with the film still strained.", "shortest_distance_across_A": "The shortest distance between an atom of the substrate and one of the film.", "interface_dipole_eV": "How far joining raises the film's levels against the substrate's, from where a common vacuum level puts them."}, "search": ["the learned potential PET-MAD, with D3's dispersion, relaxed 32 placings of 4 pairs of endings, and has a work of separation of 2.71 J/m² for this one", "CdS(100) is made neutral by a partly filled outer plane, and ends, before relaxing and in 2 cells of its face, in S, Cd₂ at 1.5 Å, S₂ at 2.9 Å", "NbRh₃ ends, before relaxing and in one cell of its face, in NbRh, Rh₂ at 1.9 Å"], "other_endings": ["in the same DFT with NbRh₃ ending in Rh₂, NbRh at 1.9 Å, which ranks 0.15 J/m² behind: electron barrier 0.82 eV, hole barrier 1.29 eV, dipole −1.14 eV and work of separation 2.53 J/m²", "in the same DFT with CdS ending in Cd, S₂ at 1.5 Å, Cd₂ at 2.9 Å and NbRh₃ ending in Rh₂, NbRh at 1.9 Å, which ranks 0.43 J/m² behind: electron barrier −0.06 eV, hole barrier 2.17 eV, dipole +0.59 eV and work of separation 1.95 J/m²"], "bonding": "shortest distance across 2.44 Å (Rh–S, the film's atom first); contacts within 1.17 times their covalent radii and 0.7 Å of both atoms' shortest: Rh–S 5.8 per nm² at 2.44–2.45 Å, Nb–S 5.8 per nm² at 2.51–2.53 Å, Rh–Cd 5.8 per nm² at 2.79–2.80 Å, Nb–Cd 5.8 per nm² at 3.02–3.05 Å", "structure": {"cell_A": [[0.0, 8.29, 0.0], [-8.29, 0.0, 0.0], [0.0, 0.0, 48.0]], "symbols": "S Cd Cd S S Cd Cd S S Cd Cd S S Cd Cd S S Cd Cd S S Cd Cd S S Cd Cd S S Cd Cd S S Cd Cd S S Cd Cd S S Cd Cd S S Cd Cd S S Cd Cd S S Cd Cd S S Cd Cd S S Cd Cd S Rh Rh Nb Rh Rh Rh Nb Rh Rh Rh Nb Rh Rh Rh Nb Rh Rh Rh Nb Rh Rh Rh Nb Rh Rh Rh Nb Rh Rh Rh Nb Rh Rh Rh Nb Rh Rh Rh Nb Rh Rh Rh Nb Rh Rh Rh Nb Rh Rh Rh Nb Rh Rh Rh Nb Rh Rh Rh Nb Rh", "substrate_atoms": 64, "positions_from_the_learned_potential_A": [[-6.32, 4.14, 6.73], [-6.19, 2.54, 8.49], [-2.04, 1.6, 8.48], [-8.28, 2.07, 9.9], [-8.27, 6.22, 9.89], [-8.27, 8.29, 11.37], [-0.02, 4.15, 11.36], [-6.22, 4.15, 12.82], [-2.07, 4.15, 12.82], [-2.07, 6.22, 14.29], [-2.07, 2.07, 14.29], [-0.0, 2.07, 15.75], [-0.0, 6.22, 15.75], [-4.15, 4.15, 17.22], [0.0, 4.15, 17.22], [-6.22, 4.15, 18.68], [-2.07, 4.15, 18.68], [-6.22, 2.07, 20.15], [-2.07, 2.07, 20.15], [-0.0, 2.07, 21.62], [-0.0, 6.22, 21.62], [-4.15, 4.15, 23.08], [0.0, 4.15, 23.08], [-6.22, 4.15, 24.55], [-2.07, 4.15, 24.55], [-2.07, 6.19, 26.0], [-2.08, 2.1, 26.0], [-8.27, 2.4, 27.42], [-0.06, 6.58, 27.46], [-0.61, 0.49, 28.93], [-7.65, 4.55, 28.83], [-2.08, 4.15, 29.82], [-2.17, 8.28, 6.73], [-2.05, 6.68, 8.49], [-6.19, 5.75, 8.48], [-4.14, 6.21, 9.9], [-4.13, 2.08, 9.89], [-4.13, 4.14, 11.37], [-4.17, 0.0, 11.36], [-2.07, 0.0, 12.82], [-6.22, 0.0, 12.82], [-6.22, 2.07, 14.29], [-6.22, 6.22, 14.29], [-4.15, 6.22, 15.75], [-4.15, 2.07, 15.75], [0.0, 0.0, 17.22], [-4.15, 0.0, 17.22], [-2.07, 0.0, 18.68], [-6.22, 0.0, 18.68], [-2.07, 6.22, 20.15], [-6.22, 6.22, 20.15], [-4.15, 6.22, 21.62], [-4.15, 2.07, 21.62], [0.0, 0.0, 23.08], [-4.15, 0.0, 23.08], [-2.07, 0.0, 24.55], [-6.22, 0.0, 24.55], [-6.18, 2.03, 26.02], [-6.26, 6.26, 26.02], [-4.17, 5.89, 27.42], [-4.09, 1.71, 27.47], [-4.8, 3.74, 28.83], [-3.56, 7.8, 28.93], [-6.23, 0.01, 29.81], [-6.22, 0.01, 41.26], [-7.05, 5.81, 41.27], [-7.88, 7.47, 39.4], [-5.39, 6.64, 39.37], [-6.22, 0.01, 37.37], [-7.05, 5.81, 37.37], [-7.88, 7.47, 35.43], [-5.4, 6.64, 35.37], [-6.22, 0.01, 33.37], [-7.06, 5.8, 33.37], [-7.92, 7.4, 31.47], [-5.37, 6.64, 31.42], [-2.9, 1.67, 41.26], [-3.73, 7.47, 41.27], [-4.57, 0.84, 39.4], [-2.08, 0.01, 39.37], [-2.91, 1.67, 37.37], [-3.74, 7.47, 37.37], [-4.56, 0.84, 35.43], [-2.08, 0.01, 35.38], [-2.87, 1.68, 33.38], [-3.74, 7.51, 33.38], [-4.52, 0.91, 31.47], [-2.08, 0.01, 31.31], [-4.56, 4.98, 41.26], [-5.39, 2.5, 41.27], [-6.22, 4.15, 39.4], [-3.74, 3.32, 39.37], [-4.56, 4.98, 37.37], [-5.39, 2.5, 37.37], [-6.22, 4.15, 35.43], [-3.74, 3.33, 35.38], [-4.56, 5.01, 33.37], [-5.38, 2.5, 33.37], [-6.22, 4.15, 31.41], [-3.74, 3.35, 31.42], [-1.25, 6.64, 41.26], [-2.08, 4.15, 41.27], [-2.91, 5.81, 39.4], [-0.42, 4.98, 39.37], [-1.25, 6.64, 37.37], [-2.08, 4.15, 37.37], [-2.91, 5.81, 35.43], [-0.42, 4.98, 35.38], [-1.28, 6.63, 33.37], [-2.08, 4.15, 33.39], [-2.92, 5.87, 31.45], [-0.41, 4.96, 31.42], [-7.88, 3.32, 41.26], [-0.42, 0.84, 41.27], [-1.25, 2.49, 39.4], [-7.05, 1.67, 39.37], [-7.88, 3.32, 37.37], [-0.42, 0.84, 37.37], [-1.24, 2.5, 35.43], [-7.05, 1.66, 35.37], [-7.89, 3.3, 33.37], [-0.41, 0.8, 33.38], [-1.23, 2.43, 31.45], [-7.07, 1.67, 31.42]], "relaxed_positions_A": [[-6.32, 4.14, 6.73], [-6.19, 2.54, 8.49], [-2.04, 1.6, 8.48], [-8.28, 2.07, 9.9], [-8.27, 6.22, 9.89], [-8.27, 8.29, 11.37], [-0.02, 4.15, 11.36], [-6.22, 4.15, 12.82], [-2.07, 4.15, 12.82], [-2.07, 6.22, 14.29], [-2.07, 2.07, 14.29], [0.0, 2.07, 15.75], [0.0, 6.22, 15.75], [-4.15, 4.15, 17.22], [0.0, 4.15, 17.22], [-6.22, 4.15, 18.68], [-2.07, 4.15, 18.68], [-6.22, 2.07, 20.15], [-2.07, 2.07, 20.15], [0.0, 2.07, 21.62], [0.0, 6.22, 21.62], [-4.15, 4.15, 23.08], [0.0, 4.15, 23.08], [-6.22, 4.15, 24.55], [-2.07, 4.15, 24.55], [-2.07, 6.19, 26.0], [-2.08, 2.1, 26.0], [-8.26, 2.39, 27.43], [-0.05, 6.56, 27.48], [-0.61, 0.46, 28.92], [-7.69, 4.52, 28.88], [-2.07, 4.15, 29.85], [-2.17, 8.28, 6.73], [-2.05, 6.68, 8.49], [-6.19, 5.75, 8.48], [-4.14, 6.21, 9.9], [-4.13, 2.08, 9.89], [-4.13, 4.14, 11.37], [-4.17, 0.0, 11.36], [-2.07, 0.0, 12.82], [-6.22, 0.0, 12.82], [-6.22, 2.07, 14.29], [-6.22, 6.22, 14.29], [-4.15, 6.22, 15.75], [-4.15, 2.07, 15.75], [0.0, 0.0, 17.22], [-4.15, 0.0, 17.22], [-2.07, 0.0, 18.68], [-6.22, 0.0, 18.68], [-2.07, 6.22, 20.15], [-6.22, 6.22, 20.15], [-4.15, 6.22, 21.62], [-4.15, 2.07, 21.62], [0.0, 0.0, 23.08], [-4.15, 0.0, 23.08], [-2.07, 0.0, 24.55], [-6.22, 0.0, 24.55], [-6.18, 2.03, 26.01], [-6.26, 6.26, 26.01], [-4.18, 5.91, 27.43], [-4.1, 1.74, 27.48], [-4.75, 3.77, 28.88], [-3.54, 7.83, 28.93], [-6.22, 0.01, 29.84], [-6.22, 0.01, 41.3], [-7.05, 5.81, 41.3], [-7.88, 7.47, 39.43], [-5.39, 6.64, 39.41], [-6.22, 0.01, 37.41], [-7.05, 5.81, 37.41], [-7.88, 7.46, 35.44], [-5.39, 6.64, 35.41], [-6.22, 0.01, 33.42], [-7.07, 5.81, 33.38], [-7.93, 7.43, 31.49], [-5.4, 6.63, 31.44], [-2.9, 1.66, 41.3], [-3.73, 7.47, 41.3], [-4.56, 0.84, 39.43], [-2.07, 0.01, 39.41], [-2.9, 1.67, 37.41], [-3.73, 7.47, 37.41], [-4.56, 0.84, 35.44], [-2.07, 0.01, 35.4], [-2.86, 1.68, 33.39], [-3.74, 7.51, 33.38], [-4.51, 0.87, 31.49], [-2.08, 0.01, 31.25], [-4.56, 4.98, 41.3], [-5.39, 2.49, 41.3], [-6.22, 4.15, 39.43], [-3.73, 3.32, 39.41], [-4.56, 4.98, 37.41], [-5.39, 2.49, 37.41], [-6.22, 4.15, 35.43], [-3.73, 3.33, 35.41], [-4.55, 5.01, 33.38], [-5.37, 2.49, 33.38], [-6.22, 4.15, 31.49], [-3.73, 3.35, 31.45], [-1.24, 6.64, 41.3], [-2.07, 4.15, 41.3], [-2.91, 5.81, 39.43], [-0.42, 4.98, 39.41], [-1.25, 6.64, 37.41], [-2.07, 4.15, 37.41], [-2.91, 5.81, 35.44], [-0.42, 4.98, 35.41], [-1.29, 6.63, 33.39], [-2.07, 4.15, 33.42], [-2.91, 5.89, 31.46], [-0.42, 4.95, 31.45], [-7.88, 3.32, 41.3], [-0.42, 0.84, 41.3], [-1.25, 2.49, 39.43], [-7.05, 1.66, 39.41], [-7.88, 3.32, 37.41], [-0.42, 0.84, 37.41], [-1.24, 2.5, 35.44], [-7.05, 1.66, 35.41], [-7.89, 3.3, 33.38], [-0.41, 0.8, 33.38], [-1.24, 2.42, 31.46], [-7.04, 1.67, 31.44]], "largest_force_eV_per_A": 0.069}, "run_times": ["structure search with the learned potential PET-MAD and D3 (124 atoms): 214 s on 16 vCPUs (Intel Xeon).", "r²SCAN+rVV10 potentials and edges of a bulk crystal in our DFT code (2 atoms): 13 s on 16 vCPUs (Intel Xeon).", "HSE06 band edges of a bulk crystal in our DFT code (2 atoms): 7 s on 16 vCPUs (Intel Xeon).", "r²SCAN+rVV10 relaxation of a slab in our DFT code, 7 runs (60 to 124 atoms): 41 to 371 s each on 16 vCPUs (AMD EPYC, Intel Xeon).", "r²SCAN+rVV10 single point of a slab in our DFT code, 7 runs (60 to 124 atoms): 57 to 704 s each on 16 vCPUs (AMD EPYC, Intel Xeon)."]}